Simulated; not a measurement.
{"formula": "BaHgGeS4", "space_group": "Ama2", "property": "band gap", "method": {"name": "HSE06, without phonons or spin–orbit coupling, but for the values that name the coupling", "program": "dft", "known_error": "In our tests on 150 semiconductors to which it gave 1 to 4 eV, HSE06 missed the measured gap by 0.3 eV on average, and was up to about 1 eV too narrow in ionic ones."}, "notes": ["The change that spin–orbit coupling makes to the gap is from HSE06 made self-consistent with it.", "Coordinates of k are in the reciprocal axes of the conventional cell."], "structure": {"cell": {"a": 10.786, "b": 10.577, "c": 6.499}, "sites": [["Ba", "4a", 0, 0, 0], ["Hg", "4b", 0.25, 0.176, 0.4423], ["Ge", "4b", 0.25, 0.2873, 0.98], ["S", "4b", 0.25, 0.106, 0.7978], ["S", "4b", 0.25, 0.4405, 0.7555], ["S", "8c", 0.0869, 0.2744, 0.1897]], "relaxed_in": "r²SCAN+rVV10", "starting_structure": "a guess, made by putting other elements into a structure that a learned potential had relaxed, and scaling its cell"}, "values": {"band_gap_eV": 2.99, "gap_type": "direct", "valence_top_at": "zone-boundary point k = (0, 1, 0)", "conduction_bottom_at": "zone-boundary point k = (0, 1, 0)", "least_direct_gap_eV": 2.99, "band_gap_with_spin_orbit_eV": 2.97, "least_direct_gap_with_spin_orbit_eV": 2.97}, "ground_state": {"method": "r²SCAN+rVV10", "program": "dft", "energy_above_hull_meV_per_atom": 0, "band_gap_eV": 2.26, "band_gap_with_spin_orbit_eV": 2.25, "magnetic_order": "none"}, "run_times": {"this_property": ["HSE06 single point with band energies (14 atoms, 32 k-points, bands at 1 k-point): 24 s on 16 vCPUs (Intel Xeon).", "HSE06 single point (14 atoms, 16 k-points): 15 s on 16 vCPUs (AMD EPYC).", "HSE06+SOC single point (14 atoms, 16 k-points): 92 s on 16 vCPUs (AMD EPYC).", "Together these used 35 vCPU-minutes."]}}